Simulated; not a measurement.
{"formula": "Y3Pd4Ge6", "space_group": "P2_1/m", "property": "plasma frequency and Fermi velocity", "method": {"name": "r²SCAN", "program": "The DFT code and BoltzTraP2 26.3.1", "known_error": "In our tests on 28 metals, its plasma frequencies missed the measured ones by 13% in the median and were mostly too high, most of all in the magnets Fe and FeSn, at 1.7 and 2.6 times the measured."}, "notes": ["BoltzTraP2 interpolated the bands from 2358 irreducible k-points. The sums over the Fermi surface are at 300 K, without spin–orbit coupling. The plasma frequency is Drude's, unscreened. All electrons are taken to have one mean free path λ, which isn't calculated. Correlations that make electrons heavier are left out."], "values": {"plasma_frequency_eV": 3.55, "rms_fermi_velocity_1e5_m_per_s": 5.03, "resistivity_times_mean_free_path_1e-16_ohm_m2": 21.1, "lowest_plasma_frequency_eV": 2.28, "highest_plasma_frequency_eV": 4.75, "resistivity_times_mean_free_path_along_best_axis_1e-16_ohm_m2": 12.3, "resistivity_times_mean_free_path_along_worst_axis_1e-16_ohm_m2": 46.3}, "structure": {"cell": {"a": 8.795, "b": 4.344, "c": 13.085, "beta": 99.77}, "sites": [["Y", "2e", 0.0597, 0.25, 0.3169], ["Y", "2e", 0.5965, 0.25, 0.3149], ["Y", "2e", 0.7653, 0.25, 0.0608], ["Pd", "2e", 0.1531, 0.25, 0.5855], ["Pd", "2e", 0.4653, 0.25, 0.8783], ["Pd", "2e", 0.6441, 0.25, 0.608], ["Pd", "2e", 0.973, 0.25, 0.8776], ["Ge", "2e", 0.1227, 0.25, 0.0739], ["Ge", "2e", 0.1939, 0.25, 0.776], ["Ge", "2e", 0.3802, 0.25, 0.4934], ["Ge", "2e", 0.4142, 0.25, 0.074], ["Ge", "2e", 0.698, 0.25, 0.7933], ["Ge", "2e", 0.8701, 0.25, 0.5101]], "relaxed_in": "r²SCAN", "starting_structure": "a guess, made by putting other elements into another crystal's structure, and relaxing or resizing it with learned potentials"}, "ground_state": {"method": "r²SCAN", "program": "dft", "energy_above_hull_meV_per_atom": 33, "magnetic_order": "none"}, "notes_on_the_results": {"notes": ["The plasma frequency is 4.75 eV along b, 3.17 along a and 2.28 normal to the ab plane, with a root mean square of 3.55. On their own k-mesh, these sums have 0.36 states per eV and atom at the Fermi level.", "The resistivity times λ is 12.3 × 10⁻¹⁶ Ω m² along b, 25.6 along a and 46.3 normal to the ab plane, with a harmonic mean of 21.1."]}, "run_times": {"this_property": ["r²SCAN single point with band energies, 13 runs (26 atoms, 96 k-points): from 54 s (bands at 52 k-points) to 3.4 min (bands at 320 k-points) on 16 vCPUs (Intel Xeon), summing to 32 min.", "BoltzTraP2, band interpolation and Boltzmann transport, 5 runs (26 atoms, 12 bands): from 3 s (52 irreducible k-points) to 34 s (2,358 irreducible k-points) on 4 vCPUs (AMD EPYC), summing to 55 s.", "Together these used 8.5 vCPU-hours."]}}